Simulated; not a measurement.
{"formula": "PbFeIO6", "space_group": "P312", "property": "band gap", "method": {"name": "HSE06, without phonons or spin–orbit coupling, but for the values that name the coupling", "program": "dft", "known_error": "In our tests on 44 magnetic insulators of 3d metals, HSE06 missed the measured gap, mostly an edge of absorption, by 0.7 eV on average, and was usually too wide."}, "notes": ["Whether the gap is direct is judged in the zone of the magnetic cell, which is 4 times as large as the crystal's primitive cell and folds its bands.", "Excitations within a partly filled d shell can absorb light far below this gap.", "That is with the moments along c, and is only an estimate, since a magnet's band edges may be other states in the two methods.", "The remaining notes are on the crystal's structure and ground state.", "r²SCAN can choose the wrong magnetic order, or give one to a crystal that really has none."], "values": {"band_gap_eV": 2.69, "gap_type": "indirect", "least_direct_gap_eV": 2.86, "band_gap_with_spin_orbit_eV": 2.67}, "structure": {"cell": {"a": 5.225, "c": 5.367}, "sites": [["Pb", "1a", 0, 0, 0], ["Fe", "1d", "1/3", "2/3", 0.5], ["I", "1f", "2/3", "1/3", 0.5], ["O", "6l", 0.3889, 0.019, 0.7001]], "relaxed_in": "r²SCAN", "starting_structure": "a guess, made by putting other elements into another crystal's structure, and relaxing or resizing it with learned potentials"}, "ground_state": {"method": "r²SCAN", "program": "dft", "energy_above_hull_meV_per_atom": 0, "band_gap_eV": 1.32, "band_gap_with_spin_orbit_eV": 1.3, "magnetic_order": "antiferromagnetic"}, "notes_on_the_results": {"notes": ["The gap with spin–orbit coupling is HSE06's, less the 0.02 eV that the coupling takes from the gap in r²SCAN on this structure."]}, "run_times": {"this_property": ["HSE06 single point with band energies (36 atoms, 16 k-points, bands at 4 k-points, spin-polarised): 70 s on 32 vCPUs (AMD EPYC)."]}}